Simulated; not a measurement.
{"formula": "RaMnS3", "space_group": "P6_3/mmc", "property": "magnetic ground state among collinear orders", "method": {"name": "r²SCAN", "program": "dft", "known_error": "On insulators without a U in our tests, it told rightly whether a magnet has a net moment or is an antiferromagnet in 124 of 135, missed measured ordered moments by 0.4 μB on average, and gave an order to 9 of 22 that really have none."}, "notes": ["The moments are spins alone, and a site's is that within a sphere whose radius is about 0.4 of its atom's shortest bond.", "The values with spin–orbit coupling rest on a further run, with no atom moved and the spins started along c. All the others leave it out.", "Nearly all the compounds of Ra from which the hull is built are copies of like elements' compounds, so a missing competing phase is likelier than usual."], "caution": "Some of these results are doubtful; see the notes after them.", "values": {"magnetic_order": "antiferromagnetic", "kind_of_order_is_decided_in_this_method": true, "net_moment_μB_per_formula_unit": 0.0, "site_moments_μB": {"Mn": [2.91, -2.91]}, "with_spin_orbit": {"sizes_of_spin_moments_μB": {"Mn": 2.91}}, "without_it_on_the_same_k_points": {"sizes_of_spin_moments_μB": {"Mn": 2.91}}, "list_of_orders": [{"order": "the ground state's order (spins opposed in all of the Mn–Mn pairs at 2.89 Å and 2/3 at 6.83 Å)", "energy_meV_per_magnetic_atom": -50}, {"order": "spins opposed in all of the Mn–Mn pairs at 2.89 Å and none at 6.83 Å", "energy_meV_per_magnetic_atom": -44}, {"order": "spins opposed in half of the Mn–Mn pairs at 2.89 Å and 2/3 at 6.83 Å", "energy_meV_per_magnetic_atom": -24}, {"order": "spins opposed in half of the Mn–Mn pairs at 2.89 Å and none at 6.83 Å", "energy_meV_per_magnetic_atom": -18.1}, {"order": "parallel spins", "energy_meV_per_magnetic_atom": 0}]}, "structure": {"cell": {"a": 6.83, "c": 5.768}, "sites": [["Ra", "2c", "1/3", "2/3", 0.25], ["Mn", "2a", 0, 0, 0], ["S", "6h", 0.8433, 0.6866, 0.25]], "relaxed_in": "r²SCAN", "starting_structure": "a guess, made by putting other elements into another crystal's structure, with its cell estimated from like compounds, by learned potentials and a fit to DFT's volumes"}, "ground_state": {"method": "r²SCAN", "program": "dft", "energy_above_hull_meV_per_atom": 0}, "notes_on_the_results": {"notes": ["By their coarse meshes of k-points, the list's energies can be several meV off.", "Spins are opposed in all of the Mn–Mn pairs at 2.88 Å. The spins form alternating (102) layers, 2.6 Å apart.", "This is the lowest state found from seven collinear starts. The list's distances and energies, per Mn, are from rougher runs with fewer k-points, on the structure relaxed from parallel spins. With the two compared states relaxed and with the full k-points, this state lies 50 meV per Mn below parallel spins. The list leaves out further states, from −5.4 up. In the list, the state at 0 is a metal.", "Without a U, the gap in r²SCAN of a compound with moments on an open d shell can be several times too narrow."]}}